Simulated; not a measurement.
{"series": "On surfaces of HfF₄, a metal atom takes 1 CO", "what_changes": "the face or the site", "about": "These values are gathered from the members' own records, and the series may have further members that aren't given here. A pair of members is compared in the methods that have both. The methods disagree on it if two put it in opposite orders, each by more than any stated margin, and it's otherwise too close to tell if one is within that margin. Signs are counted likewise. A percentage is null where the mean size is within the margin. Agreement between methods doesn't show that they're right.", "quantities": [{"quantity": "the energy to take up the last ligand, in eV", "methods_and_checks": ["A model of a step in thermal atomic layer etching. Materials and reagents are varied systematically, so this pair needn't be a known or workable etch. Each value is the energy of its equation's right side less the left, so a large positive one is a very unfavourable step. What isn't in square brackets is a gas. Each gas is the one written molecule, though some would condense or form dimers, as those of Al and Ga do strongly. Plane-wave PAW DFT, with no zero-point terms. Learned potentials proposed the structures, r²SCAN+rVV10 converged them, and any other method is a single point on those. RPBE has no dispersion term, so can put a state that dispersion binds, as it does a large adsorbed molecule, far too high. This sort of step hasn't been checked against measurements on surfaces. With two or more ligands on the atom, one search alone can miss a far lower form. "], "members": [{"member": "HfF₄(100)", "note": "[surface] + CO → [Hf with 1 CO].", "r²SCAN+rVV10": -0.56, "HSE06-D3(BJ)": -0.46, "rev-vdW-DF2": -0.4, "RPBE": 0.09, "ωB97M-V": -0.49}, {"member": "HfF₄(100) with one added HfF₄ unit", "note": "[surface] + CO → [Hf with 1 CO]. It starts from a rebuilt surface, 0.09 eV below the prepared one in r²SCAN+rVV10, in which the Hf atom has 6 F as neighbours. HSE06-D3(BJ), rev-vdW-DF2 and above all RPBE put the prepared surface below the rebuilt one, which shifts their values wherever only one side is rebuilt.", "r²SCAN+rVV10": -0.47, "HSE06-D3(BJ)": -0.6, "ωB97M-V": -0.36}, {"member": "amorphous HfF₄", "note": "[surface] + CO → [Hf with 1 CO]. Its own record lists a doubt.", "r²SCAN+rVV10": -0.57, "HSE06-D3(BJ)": -0.47, "rev-vdW-DF2": -0.43, "RPBE": 0.01, "ωB97M-V": -0.48}]}, {"quantity": "the energy for the atom to leave with its ligands, in eV", "methods_and_checks": ["A model of a step in thermal atomic layer etching. Materials and reagents are varied systematically, so this pair needn't be a known or workable etch. Each value is the energy of its equation's right side less the left, so a large positive one is a very unfavourable step. What isn't in square brackets is a gas. Each gas is the one written molecule, though some would condense or form dimers, as those of Al and Ga do strongly. Plane-wave PAW DFT, with no zero-point terms. Learned potentials proposed the structures, r²SCAN+rVV10 converged them, and any other method is a single point on those. RPBE has no dispersion term, so can put a state that dispersion binds, as it does a large adsorbed molecule, far too high. This sort of step hasn't been checked against measurements on surfaces. With two or more ligands on the atom, one search alone can miss a far lower form. "], "members": [{"member": "HfF₄(100)", "note": "[Hf with 1 CO] → [vacancy] + HfF₄(CO).", "r²SCAN+rVV10": 3.84, "HSE06-D3(BJ)": 3.38, "rev-vdW-DF2": 2.81, "RPBE": 0.6, "ωB97M-V": 3.86}, {"member": "HfF₄(100) with one added HfF₄ unit", "note": "[Hf with 1 CO] → [vacancy] + HfF₄(CO). It starts from a rebuilt surface, 0.09 eV below the prepared one in r²SCAN+rVV10, in which the Hf atom has 6 F as neighbours. HSE06-D3(BJ), rev-vdW-DF2 and above all RPBE put the prepared surface below the rebuilt one, which shifts their values wherever only one side is rebuilt.", "r²SCAN+rVV10": 2.31, "HSE06-D3(BJ)": 1.9, "rev-vdW-DF2": 1.56, "RPBE": -0.09, "ωB97M-V": 2.31}, {"member": "amorphous HfF₄", "note": "[Hf with 1 CO] → [vacancy] + HfF₄(CO). Its own record lists a doubt.", "r²SCAN+rVV10": 3.2, "HSE06-D3(BJ)": 2.89, "rev-vdW-DF2": 2.37, "ωB97M-V": 3.22}]}, {"quantity": "the energy of the whole removal from this site, in eV", "methods_and_checks": ["A model of a step in thermal atomic layer etching. Materials and reagents are varied systematically, so this pair needn't be a known or workable etch. Each value is the energy of its equation's right side less the left, so a large positive one is a very unfavourable step. What isn't in square brackets is a gas. Each gas is the one written molecule, though some would condense or form dimers, as those of Al and Ga do strongly. Plane-wave PAW DFT, with no zero-point terms. Learned potentials proposed the structures, r²SCAN+rVV10 converged them, and any other method is a single point on those. RPBE has no dispersion term, so can put a state that dispersion binds, as it does a large adsorbed molecule, far too high. This sort of step hasn't been checked against measurements on surfaces. With two or more ligands on the atom, one search alone can miss a far lower form. "], "members": [{"member": "HfF₄(100)", "note": "[surface] + CO → [vacancy] + HfF₄(CO).", "r²SCAN+rVV10": 3.28, "HSE06-D3(BJ)": 2.92, "rev-vdW-DF2": 2.41, "RPBE": 0.69, "ωB97M-V": 3.37}, {"member": "HfF₄(100) with one added HfF₄ unit", "note": "[surface] + CO → [vacancy] + HfF₄(CO). It starts from a rebuilt surface, 0.09 eV below the prepared one in r²SCAN+rVV10, in which the Hf atom has 6 F as neighbours. HSE06-D3(BJ), rev-vdW-DF2 and above all RPBE put the prepared surface below the rebuilt one, which shifts their values wherever only one side is rebuilt.", "r²SCAN+rVV10": 1.85, "HSE06-D3(BJ)": 1.3, "RPBE": -0.9, "ωB97M-V": 1.95}, {"member": "amorphous HfF₄", "note": "[surface] + CO → [vacancy] + HfF₄(CO). Its own record lists a doubt.", "r²SCAN+rVV10": 2.63, "HSE06-D3(BJ)": 2.41, "rev-vdW-DF2": 1.94, "RPBE": 0.6, "ωB97M-V": 2.74}]}]}